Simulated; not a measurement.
{"formula": "Y2Ni4InSi3", "space_group": "P-4m2", "property": "Bader charges", "method": {"name": "r²SCAN, with Bader's analysis of the density", "program": "our DFT code", "known_error": "In our tests on over 100 crystals, our DFT code's and VASP's mean charges of an element differed by 0.01 e in the median, and by about 0.3 e at most, in perchlorates, where our DFT code's match a calculation with all the electrons."}, "notes": ["Sites are numbered by element in the order of the structure's list, and are given only where an element's atoms differ by 0.05 e or more.", "A Bader charge is not an oxidation state: in a salt it's usually smaller, and in an alloy it also counts how the atoms share the space.", "Our own script averages the atoms' charges, and gives any maximum of the density on a bond between two like atoms of a non-metal or metalloid to those atoms.", "Electrons between the atoms, as in an electride, count as an atom's unless the density has a maximum there."], "structure": {"cell": {"a": 4.013, "c": 9.774}, "sites": [["Y", "2g", 0, 0.5, 0.2377], ["Ni", "1a", 0, 0, 0], ["Ni", "1b", 0.5, 0.5, 0], ["Ni", "2g", 0, 0.5, 0.6494], ["In", "1c", 0.5, 0.5, 0.5], ["Si", "1d", 0, 0, 0.5], ["Si", "2g", 0, 0.5, 0.8799]], "relaxed_in": "r²SCAN", "starting_structure": "a guess, made by putting other elements into a known structure and scaling its cell"}, "values": {"mean_charges_e": {"Y": 1.75, "Ni": -0.74, "In": 0.13, "Si": -0.23}, "charges_of_unlike_sites_e": {"Ni1": -0.62, "Ni2": -0.62, "Ni3": -0.86, "Si1": -0.39, "Si2": -0.14}, "mean_basin_volumes_Å3": {"Y": 14.7, "Ni": 15.2, "In": 17.8, "Si": 16.4}}, "ground_state": {"method": "r²SCAN", "program": "our DFT code", "energy_above_hull_meV_per_atom": 64, "magnetic_order": "none"}, "run_times": {"this_property": ["Our DFT code, r²SCAN single point with Bader charges (10 atoms, 576 k-points): 57 s on 4 vCPUs (AMD EPYC)."]}}